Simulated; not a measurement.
{"series": "Adsorption of the radicals CH3, NH2, OH and F on hydroxylated tetragonal SrTiO₃(001), SrO-ended, with 3.3 OH that bridge two Sr and 3.3 lattice OH per nm²", "what_changes": "the element", "about": "These values are gathered from the members' own records, and the series may have further members that aren't given here. A pair of members is compared in the methods that have both. The methods disagree on it if two put it in opposite orders, each by more than any stated margin, and it's otherwise too close to tell if one is within that margin. Signs are counted likewise. A percentage is null where the mean size is within the margin. Agreement between methods doesn't show that they're right.", "quantities": [{"quantity": "adsorption energy, in eV", "methods_and_checks": ["Plane-wave PAW DFT, with one adsorbate in a periodic slab's cell. A learned potential proposed the poses, r²SCAN+rVV10 relaxed the best, and the other functionals took its lowest structure, which they relaxed again on metals and left as it was elsewhere, so another form may be lower in them. Each value is for the lowest structure found in which the adsorbate stays whole, counted from the clean slab and the free adsorbate, and is negative for binding. A member that reacted in every start, or in effect in its lowest structure, is missing. Reactions weren't searched for and no barrier was calculated, so a member with no remark on a lower product may be only metastable too. Members can also differ in their cell, as each one's coverage shows, and unlike surfaces in their slab's thickness and in how fully they're ended."], "members": [{"member": "NH2", "note": "0.8 per nm²; N bonded to the surface's Sr at 2.69 Å, hydrogen-bonded; counted from a metastable form of the clean slab; its class is unchecked against measurements", "r²SCAN+rVV10": -0.73, "rev-vdW-DF2": -0.75, "RPBE-D3": -0.7, "HSE06-D3": -0.65, "ωB97M-V": -0.62}, {"member": "OH", "note": "0.8 per nm²; O bonded to the surface's Sr at 2.42 Å, hydrogen-bonded; counted from a metastable form of the clean slab; its class is unchecked against measurements", "r²SCAN+rVV10": -1.52, "rev-vdW-DF2": -1.67, "RPBE-D3": -1.45, "HSE06-D3": -1.25, "ωB97M-V": -1.14}, {"member": "F", "note": "0.8 per nm²; F bonded to the surface's Sr at 2.43 Å, hydrogen-bonded, with 1 Sr–O bond of the slab opened; counted from a metastable form of the clean slab; its class is unchecked against measurements", "r²SCAN+rVV10": -3.05, "rev-vdW-DF2": -3.21, "RPBE-D3": -2.92, "HSE06-D3": -2.65, "ωB97M-V": -2.58}], "agreement": {"margin": 0.05, "all methods": {"on_each_member's_sign": {"agree": 3, "disagree": 0}, "on_each_pair's_order": {"agree": 3, "disagree": 0}}, "rev-vdW-DF2 against r²SCAN+rVV10": {"on_each_member's_sign": {"agree": 3, "disagree": 0}, "on_each_pair's_order": {"agree": 3, "disagree": 0}, "mean_difference": -0.11, "mean_absolute_difference_as_percent_of_the_mean_size": 6.2, "mean_absolute_difference_in_changes_between_members_as_percent_of_their_mean_size": 6.0}, "RPBE-D3 against r²SCAN+rVV10": {"on_each_member's_sign": {"agree": 3, "disagree": 0}, "on_each_pair's_order": {"agree": 3, "disagree": 0}, "mean_difference": 0.0767, "mean_absolute_difference_as_percent_of_the_mean_size": 4.3, "mean_absolute_difference_in_changes_between_members_as_percent_of_their_mean_size": 4.3}, "HSE06-D3 against r²SCAN+rVV10": {"on_each_member's_sign": {"agree": 3, "disagree": 0}, "on_each_pair's_order": {"agree": 3, "disagree": 0}, "mean_difference": 0.25, "mean_absolute_difference_as_percent_of_the_mean_size": 14.2, "mean_absolute_difference_in_changes_between_members_as_percent_of_their_mean_size": 13.8}, "ωB97M-V against r²SCAN+rVV10": {"on_each_member's_sign": {"agree": 3, "disagree": 0}, "on_each_pair's_order": {"agree": 3, "disagree": 0}, "mean_difference": 0.32, "mean_absolute_difference_as_percent_of_the_mean_size": 18.1, "mean_absolute_difference_in_changes_between_members_as_percent_of_their_mean_size": 15.5}}}]}